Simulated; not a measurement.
{"material": "amorphous Si₄₄Al₃₃La₂₃ oxide", "family": "silicate, aluminate and oxynitride glasses", "design": {"Al": 33, "Mg": 0, "Sr": 0, "La": 23, "Y": 0, "Sc": 0, "Ta": 0, "Ti": 0, "nitrogen": 0}, "nominal_atomic_percent": {"Si": 16.18, "Al": 12.13, "La": 8.46, "O": 63.23}, "method": "One small cell of this glass, which a learned potential quenched from the melt. r²SCAN in the DFT code relaxed the atoms without spin, in a cell whose volume the potential had set, and HSE06 was run on the result. A gap lies between a cell's highest filled and lowest empty levels at Γ, so tail and defect states count. The formation energy is from the elements' crystals and O₂ and N₂ molecules, with no correction. The quench is many orders of magnitude faster than any real melt's, and the glass has no hydrogen or pores, so a deposited film may be denser or lighter. This composition may crystallise or unmix when it is really melted.", "check_against_measurements": "None of these values has been checked against measurements.", "atoms_in_the_cell": {"Al": 9, "La": 7, "O": 50, "Si": 13}, "shows_crystalline_order": false, "formation_energy_ev_per_atom": -3.203, "r2scan_gap_ev": 4.158, "hse06_gap_ev": 5.551, "relaxation": {"converged": true, "steps": 7, "energy_change_ev": -0.11, "largest_force_left_ev_per_angstrom": 0.035}, "structure_from_the_learned_potential": {"cubic_cell_side_angstrom": 10.41, "positions_angstrom": {"Al": [[8.291, 8.463, 5.529], [6.34, 8.915, 7.927], [5.808, 1.212, 9.746], [9.19, 4.834, 1.612], [5.082, 2.236, 5.112], [4.155, 10.068, 6.184], [4.997, 1.157, 2.362], [3.381, 9.027, 3.184], [4.993, 4.856, 6.521]], "La": [[1.177, 0.747, 5.13], [1.85, 6.71, 1.62], [7.642, 1.47, 6.709], [2.832, 7.2, 7.807], [1.264, 4.324, 9.456], [8.144, 1.83, 2.534], [8.531, 8.922, 0.01]], "O": [[1.765, 3.262, 1.046], [6.972, 7.519, 8.876], [8.409, 3.481, 0.689], [6.509, 10.116, 9.197], [9.493, 0.358, 9.527], [1.569, 8.356, 3.536], [0.5, 5.858, 7.629], [3.316, 1.44, 2.281], [2.885, 9.025, 1.432], [5.57, 5.456, 2.71], [2.883, 0.523, 7.069], [4.113, 1.374, 9.28], [5.183, 9.823, 2.817], [5.273, 5.661, 8.03], [0.5, 8.522, 0.487], [2.515, 6.26, 9.834], [8.692, 7.027, 6.425], [3.923, 7.347, 3.2], [3.333, 9.978, 4.653], [5.865, 3.416, 6.138], [1.042, 3.57, 5.013], [5.094, 6.054, 5.269], [9.523, 2.911, 8.806], [0.116, 5.453, 0.75], [1.284, 0.668, 0.808], [0.397, 6.466, 5.022], [10.066, 1.053, 7.027], [9.882, 9.057, 4.941], [1.449, 1.766, 8.793], [7.544, 9.475, 6.758], [8.023, 6.081, 1.719], [7.818, 9.94, 2.096], [3.119, 4.982, 3.848], [5.949, 2.008, 3.6], [3.365, 2.568, 4.97], [4.711, 8.754, 7.241], [0.746, 1.668, 3.056], [9.427, 4.092, 3.171], [6.321, 7.892, 1.637], [9.048, 2.182, 4.802], [6.951, 2.408, 8.998], [5.471, 0.794, 6.032], [9.267, 4.542, 5.892], [7.756, 4.931, 8.929], [1.67, 8.44, 6.238], [3.153, 4.675, 6.499], [6.052, 1.488, 1.027], [2.356, 9.697, 9.309], [5.898, 5.772, 0.155], [7.157, 8.456, 4.181]], "Si": [[10.248, 1.386, 8.577], [0.793, 8.057, 4.933], [2.626, 4.0, 5.091], [6.631, 9.026, 2.788], [6.442, 6.261, 1.6], [2.785, 0.756, 8.648], [4.473, 5.983, 3.811], [8.097, 3.443, 9.49], [1.724, 9.588, 0.445], [1.812, 1.856, 1.83], [9.906, 5.989, 6.36], [6.48, 5.972, 9.053], [9.821, 3.624, 4.677]]}}, "structure_relaxed_by_dft": {"cubic_cell_side_angstrom": 10.41, "positions_angstrom": {"Al": [[8.258, 8.465, 5.518], [6.333, 8.912, 7.938], [5.802, 1.216, 9.757], [9.215, 4.818, 1.616], [5.101, 2.237, 5.125], [4.182, 10.058, 6.183], [4.988, 1.179, 2.355], [3.38, 9.047, 3.159], [5.017, 4.864, 6.529]], "La": [[1.214, 0.708, 5.143], [1.866, 6.693, 1.628], [7.649, 1.453, 6.752], [2.753, 7.221, 7.77], [1.28, 4.342, 9.468], [8.147, 1.822, 2.536], [8.553, 8.936, 0.0]], "O": [[1.707, 3.235, 1.051], [6.98, 7.511, 8.885], [8.429, 3.455, 0.701], [6.525, 10.134, 9.187], [9.473, 0.421, 9.577], [1.541, 8.457, 3.509], [0.535, 5.878, 7.544], [3.304, 1.44, 2.284], [2.895, 8.98, 1.393], [5.552, 5.472, 2.739], [2.893, 0.519, 7.061], [4.105, 1.35, 9.293], [5.174, 9.833, 2.769], [5.296, 5.637, 8.054], [0.498, 8.506, 0.45], [2.502, 6.236, 9.837], [8.679, 7.023, 6.409], [3.902, 7.362, 3.226], [3.368, 9.991, 4.646], [5.887, 3.425, 6.13], [1.058, 3.565, 5.03], [5.095, 6.092, 5.297], [9.52, 2.934, 8.791], [0.112, 5.485, 0.745], [1.305, 0.64, 0.816], [0.356, 6.506, 4.936], [10.074, 1.022, 7.057], [9.83, 9.074, 4.911], [1.454, 1.764, 8.815], [7.547, 9.476, 6.774], [8.014, 6.024, 1.772], [7.814, 9.928, 2.075], [3.127, 4.987, 3.873], [5.961, 1.989, 3.607], [3.382, 2.557, 4.971], [4.713, 8.745, 7.25], [0.741, 1.618, 3.068], [9.485, 4.049, 3.159], [6.346, 7.87, 1.638], [9.048, 2.174, 4.813], [6.949, 2.418, 9.009], [5.493, 0.796, 6.052], [9.274, 4.554, 5.853], [7.771, 4.936, 8.973], [1.619, 8.469, 6.191], [3.17, 4.673, 6.509], [6.057, 1.512, 1.029], [2.337, 9.683, 9.289], [5.901, 5.766, 0.175], [7.096, 8.491, 4.187]], "Si": [[10.257, 1.407, 8.597], [0.751, 8.096, 4.878], [2.645, 3.987, 5.107], [6.613, 9.03, 2.767], [6.443, 6.243, 1.626], [2.776, 0.741, 8.646], [4.466, 6.005, 3.843], [8.099, 3.436, 9.509], [1.727, 9.564, 0.431], [1.793, 1.837, 1.838], [9.911, 6.004, 6.302], [6.485, 5.968, 9.08], [9.84, 3.604, 4.676]]}}, "run_times": ["a learned potential's quench at 7 K/ps in LAMMPS, 4 melts to a run, 4 runs (397 to 400 atoms): 3,395 to 3,761 s each on 4 vCPUs (AMD EPYC).", "a learned potential's quench of 6 small cells in LAMMPS (79 atoms): 208 s on 4 vCPUs (AMD EPYC).", "r²SCAN relaxation, 6 runs (76 to 79 atoms): 26 to 82 s each on 16 vCPUs (AMD EPYC, Intel Xeon).", "r²SCAN single point, 6 runs (76 to 79 atoms): 7 to 16 s each on 16 vCPUs (AMD EPYC, Intel Xeon).", "HSE06 single point, 6 runs (76 to 79 atoms): 17 to 31 s each on 16 vCPUs (AMD EPYC, Intel Xeon)."]}